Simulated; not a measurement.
{"series": "The cleavage of fcc Ag on (1 1 1), with guests on Ag sites, 1 in 4 cells", "what_changes": "the guest", "about": "These values are gathered from the members' own records, and the series may have further members that aren't given here. A pair of members is compared in the methods that have both. The methods disagree on it if two put it in opposite orders, each by more than any stated margin, and it's otherwise too close to tell if one is within that margin. Signs are counted likewise. A percentage is null where the mean size is within the margin. Agreement between methods doesn't show that they're right.", "quantities": [{"quantity": "the change in the relaxed work of separation, in eV for each guest", "methods_and_checks": ["The work of separation is the energy to part the crystal at a cut, per unit area, and so is the sum of the two new faces' energies. The rigid one moves the two sides apart with no atom relaxed, and the traction is its slope with the opening. The relaxed work's change for each guest is the guest's energy on the new face less that in the crystal, which is the segregation energy in Rice and Wang's theory of embrittlement. A negative one weakens the crystal. The number of guests is fixed, as in a fast fracture, and every cell is neutral. r²SCAN relaxed a member in VASP 6.6.1 (a patched build), and any other functional is a single point on its structures, strained to its own lattice but for HSE06 and r²SCAN+rVV10. On the cases calculated so far, the main method missed its check against published measurements, most of them taken from abstracts or at second hand: against solutes' measured enthalpies of segregation to elements' surfaces, the sign was right in 63 of 69. The size was off by 85% (0.33 eV) at the median of 30, and typically 1.7 times the measured one, and the order was right in 87% of the pairs whose measurements differ by over 30%."], "members": [{"member": "Cu", "r2SCAN": 0.15, "PBEsol": 0.15, "RPBE": 0.14, "r2SCAN+rVV10": 0.14}, {"member": "Ge", "r2SCAN": -0.37, "PBEsol": -0.34, "RPBE": -0.21, "r2SCAN+rVV10": -0.39}], "agreement": {"margin": 0.03, "all methods": {"on_each_member's_sign": {"agree": 2, "disagree": 0}, "on_each_pair's_order": {"agree": 1, "disagree": 0}}, "PBEsol against r2SCAN": {"on_each_member's_sign": {"agree": 2, "disagree": 0}, "on_each_pair's_order": {"agree": 1, "disagree": 0}, "mean_difference": 0.015, "mean_absolute_difference_as_percent_of_the_mean_size": 5.8, "mean_absolute_difference_in_changes_between_members_as_percent_of_their_mean_size": 5.8}, "RPBE against r2SCAN": {"on_each_member's_sign": {"agree": 2, "disagree": 0}, "on_each_pair's_order": {"agree": 1, "disagree": 0}, "mean_difference": 0.075, "mean_absolute_difference_as_percent_of_the_mean_size": 32.7, "mean_absolute_difference_in_changes_between_members_as_percent_of_their_mean_size": 32.7}, "r2SCAN+rVV10 against r2SCAN": {"on_each_member's_sign": {"agree": 2, "disagree": 0}, "on_each_pair's_order": {"agree": 1, "disagree": 0}, "mean_difference": -0.015, "mean_absolute_difference_as_percent_of_the_mean_size": 5.8, "mean_absolute_difference_in_changes_between_members_as_percent_of_their_mean_size": 1.9}}}, {"quantity": "the change in the peak of the rigid traction, in per cent", "methods_and_checks": ["The work of separation is the energy to part the crystal at a cut, per unit area, and so is the sum of the two new faces' energies. The rigid one moves the two sides apart with no atom relaxed, and the traction is its slope with the opening. The relaxed work's change for each guest is the guest's energy on the new face less that in the crystal, which is the segregation energy in Rice and Wang's theory of embrittlement. A negative one weakens the crystal. The number of guests is fixed, as in a fast fracture, and every cell is neutral. r²SCAN relaxed a member in VASP 6.6.1 (a patched build), and any other functional is a single point on its structures, strained to its own lattice but for HSE06 and r²SCAN+rVV10. On the cases calculated so far, the main method missed its check against published measurements, most of them taken from abstracts or at second hand: against solutes' measured enthalpies of segregation to elements' surfaces, the sign was right in 63 of 69. The size was off by 85% (0.33 eV) at the median of 30, and typically 1.7 times the measured one, and the order was right in 87% of the pairs whose measurements differ by over 30%."], "members": [{"member": "Cu", "r2SCAN": 7.2, "PBEsol": 6.1, "RPBE": 8.3, "r2SCAN+rVV10": 6.0}, {"member": "Ge", "r2SCAN": -10.0, "PBEsol": -8.4, "RPBE": -7.0, "r2SCAN+rVV10": -8.9}], "agreement": {"margin": 1.0, "all methods": {"on_each_member's_sign": {"agree": 2, "disagree": 0}, "on_each_pair's_order": {"agree": 1, "disagree": 0}}, "PBEsol against r2SCAN": {"on_each_member's_sign": {"agree": 2, "disagree": 0}, "on_each_pair's_order": {"agree": 1, "disagree": 0}, "mean_difference": 0.25, "mean_absolute_difference_as_percent_of_the_mean_size": 15.7, "mean_absolute_difference_in_changes_between_members_as_percent_of_their_mean_size": 15.7}, "RPBE against r2SCAN": {"on_each_member's_sign": {"agree": 2, "disagree": 0}, "on_each_pair's_order": {"agree": 1, "disagree": 0}, "mean_difference": 2.05, "mean_absolute_difference_as_percent_of_the_mean_size": 23.8, "mean_absolute_difference_in_changes_between_members_as_percent_of_their_mean_size": 11.0}, "r2SCAN+rVV10 against r2SCAN": {"on_each_member's_sign": {"agree": 2, "disagree": 0}, "on_each_pair's_order": {"agree": 1, "disagree": 0}, "mean_difference": -0.05, "mean_absolute_difference_as_percent_of_the_mean_size": 13.4, "mean_absolute_difference_in_changes_between_members_as_percent_of_their_mean_size": 13.4}}}]}